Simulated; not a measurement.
{"formula": "Ra2CdWO6", "space_group": "Fm-3m", "property": "effective masses", "method": {"name": "r²SCAN without spin–orbit coupling or phonons, as the bare bands' conductivity masses, averaged over each edge's carriers at 300 K", "program": "The DFT code and BoltzTraP2 26.3.1", "known_error": "In our tests against HSE06 with spin–orbit coupling, r²SCAN's mean masses were 8% off for the electrons of 12 semiconductors and 13% off for the holes of nine, which were mostly too light."}, "notes": ["The distance to the next band is the least at one k-point, among the states within 0.1 eV of the edge.", "Spin–orbit coupling on its heavy atoms can change the masses markedly.", "Coordinates of k are in the reciprocal axes of the conventional cell.", "The remaining notes are on the crystal's structure and ground state.", "Nearly all the compounds of Ra from which the hull is built are copies of like elements' compounds, so a missing competing phase is likelier than usual.", "In a wide-gap oxide of Ti, V, Nb, Ta, Mo or W, the gap in r²SCAN is typically 0 to 15% below the measured edge of absorption, by our tests."], "structure": {"cell": {"a": 8.458}, "sites": [["Ra", "8c", 0.25, 0.25, 0.25], ["Cd", "4a", 0, 0, 0], ["W", "4b", 0.5, 0.5, 0.5], ["O", "24e", 0.272, 0, 0]], "relaxed_in": "r²SCAN", "starting_structure": "a guess, made by putting other elements into another crystal's structure, with its cell estimated from like compounds, by learned potentials and a fit to DFT's volumes"}, "values": {"electron_mass_mₑ": 1.8, "electron_density_of_states_mass_mₑ": 3.8, "effective_density_of_conduction_states_at_300_K_per_cm3": 1.8e+20, "conduction_bottom_at": "X", "distance_to_the_next_conduction_band_eV": 0.56, "hole_mass_mₑ": 1.0, "hole_density_of_states_mass_mₑ": 8.7, "effective_density_of_valence_states_at_300_K_per_cm3": 6.4e+20, "valence_top_at": "near k = (0.45, 0.45, 0.04)", "distance_to_the_next_valence_band_eV": 0.0}, "ground_state": {"method": "r²SCAN", "program": "dft", "energy_above_hull_meV_per_atom": 0, "magnetic_order": "none"}, "run_times": {"this_property": ["r²SCAN single point with band energies, 4 runs (10 atoms, 4×4×4 k-mesh): from 9 s (bands at 1 k-point) to 31 s (bands at 124 k-points) on 4 vCPUs (Intel Xeon), summing to 84 s.", "r²SCAN single point with band energies, 3 runs (10 atoms, 4×4×4 k-mesh): from 19 s (bands at 255 k-points) to 30 s (bands at 320 k-points) on 16 vCPUs (Intel Xeon), summing to 69 s.", "BoltzTraP2, band interpolation and Boltzmann transport (10 atoms, 9 bands, 515 irreducible k-points): 14 s on 4 vCPUs (AMD EPYC).", "Together these used 25 vCPU-minutes."]}}